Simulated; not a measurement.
{"material": "I-4 ZnGa₂Se₄(100) on F-43m AlAs(100)", "family": "junctions of semiconductors and insulators", "design": {"substrate": "AlAs", "film": "ZnGa2Se4", "fit": 1}, "method": "One abrupt interface between two stoichiometric slabs in vacuum, at 0 K, with the film strained to the substrate. Indices are on the axes of each space group's standard setting. Each crystal was relaxed beforehand in r²SCAN+rVV10 in VASP. The learned potential PET-MAD ranked its faces and endings, and with D3 chose the arrangement, and but for magnetic metals and some other magnets set the film's thinning and inner displacements and each slab's far face, which DFT holds as they are. r²SCAN+rVV10 in our DFT code (PAW, 480 eV, dipole correction) relaxed up to 6 Å on each side of the interface, and the same atoms of each slab alone, for up to three pairs of endings. The values are those of the pair with the highest work of separation less the cost of its two cuts, which is the potential's less what the bare slabs gain in DFT. Band edges are those of the unstrained bulk crystals in HSE06, plus any spin–orbit shift from r²SCAN in VASP, lined up by the atoms' potentials in each slab's middle, and followed to the interface along any field there.", "check_against_measurements": {"summary": "The valence offsets were compared with published measurements on 103 pairs, whatever face was measured, and the conduction offsets on 40, many of them derived from measured gaps. They were 0.91 and 0.93 eV off (root mean square). Half of the valence offsets were within 0.38 eV, but 19 missed by over 1 eV, and the worst by 3.9 eV. Sorted afterwards, those with a face that is said to be made neutral by a partly filled plane, or with a warning of a field, did no better than predicting no change, and those with a gap of over 6 eV were about 1.2 eV off. The work and the dipole are unchecked. About a fifth of the library was added after this comparison: most of its magnets, ordered alloys and semimetals, every crystal of over 24 atoms, and those with Pr, Nd or a noble gas.", "properties": {"valence offset": {"bar": "missed, with a mean error in a change of 0.92 eV, against a bar of 0.35 and 1.76 for predicting no change", "least_change_taken_as_resolved": "0.95 eV"}, "conduction offset": {"bar": "missed, with a mean error in a change of 0.70 eV, against a bar of 0.35 and 1.42 for predicting no change", "least_change_taken_as_resolved": "0.95 eV"}}}, "known_limit": "Our DFT code often warns that a k-mesh, which is shifted off Γ, lacks the crystal's symmetry. For 107 bulk crystals with that warning, the HSE06 gaps were within 0.1 eV of VASP's. Its effect on the slabs is untested.", "warnings": ["Nothing tests how far the two crystals would react in time, or whether this interface could be grown. Other faces, endings or oxygen contents can give very different values."], "caution": "Some of these results are doubtful; see the notes after them.", "substrate": {"formula": "AlAs", "space_group": "F-43m", "lattice_lengths_A": [5.667, 5.667, 5.667], "face": "(100)", "cells_in_the_ending": 2, "outer_planes_before_relaxing": "As, Al₂ at 1.4 Å, As₂ at 2.8 Å", "on_the_relaxed_bare_face": "each element's outermost atom lies at a depth of 0.0 Å for As and 1.8 Å for Al", "hse06_gap_eV": 1.98, "r2scan_rvv10_gap_without_spin_orbit_coupling_eV": 1.76, "spin_orbit_coupling_included": true, "bare_ionisation_energy_eV": 6.66, "bare_electron_affinity_eV": 4.68}, "film": {"formula": "ZnGa2Se4", "space_group": "I-4", "lattice_lengths_A": [5.533, 5.533, 10.876], "face": "(100)", "cells_in_the_ending": 1, "outer_planes_before_relaxing": "Se₂, ZnGa₂ at 1.5 Å, Se₄ at 2.9 Å (the cut goes through a plane of Se₄, and leaves it partly filled, with Se₂)", "on_the_relaxed_bare_face": "each element's outermost atom lies at a depth of 0.0 Å for Se, 1.3 Å for Ga and 1.8 Å for Zn", "note": "The lattice lengths are the unstrained crystal's, and the bare levels the strained film's.", "hse06_gap_eV": 2.43, "r2scan_rvv10_gap_without_spin_orbit_coupling_eV": 2.05, "spin_orbit_coupling_included": true, "bare_ionisation_energy_eV": 6.77, "bare_electron_affinity_eV": 4.34}, "fit": "1 cell of ZnGa₂Se₄(100) on 4 of AlAs(100), with [010] along [001], in 64.2 Å² and 105 atoms; the film is strained by +4.2% and +2.4% in the plane and −3.4% along its normal", "values": {"valence_offset_eV": -0.31, "conduction_offset_eV": 0.14, "work_of_separation_J_per_m2": 1.15, "shortest_distance_across_A": 2.34, "interface_dipole_eV": -0.2, "alignment": "between types I and II, as the two conduction edges are nearly level"}, "standard_errors": {"work_of_separation_J_per_m2": 0.21, "valence_offset_eV": 0.4, "conduction_offset_eV": 0.4, "interface_dipole_eV": 0.06, "shortest_distance_across_A": 0.05}, "definitions": {"valence_offset_eV": "The film's valence edge less the substrate's.", "conduction_offset_eV": "The film's conduction edge less the substrate's.", "work_of_separation_J_per_m2": "The energy to part the interface into two relaxed slabs, with the film still strained.", "shortest_distance_across_A": "The shortest distance between an atom of the substrate and one of the film.", "interface_dipole_eV": "How far joining raises the film's levels against the substrate's, from where a common vacuum level puts them.", "standard_errors": "Rough allowances for tied endings, a field in a slab, charge in r²SCAN's bands or a semimetal's gap on the k-mesh. They aren't statistical, and leave out the method's own error."}, "search": ["the learned potential PET-MAD, with D3's dispersion, relaxed 32 placings of 2 pairs of endings, and has a work of separation of 1.04 J/m² for this one", "AlAs(100) is made neutral by a partly filled outer plane, and ends, before relaxing and in 2 cells of its face, in As, Al₂ at 1.4 Å, As₂ at 2.8 Å", "ZnGa₂Se₄ ends, before relaxing and in one cell of its face, in Se₂, ZnGa₂ at 1.5 Å, Se₄ at 2.9 Å (the cut goes through a plane of Se₄, and leaves it partly filled, with Se₂)"], "other_endings": ["in the same DFT with AlAs ending in Al, As₂ at 1.4 Å, Al₂ at 2.8 Å, which ranks 0.11 J/m² behind: valence offset −1.11 eV, conduction offset −0.66 eV, dipole −0.07 eV and work of separation 0.73 J/m², with a bare ionisation energy of 5.73 eV for AlAs and Se–Al nearest across (its joined cell's furthest atom, of Al, moved 0.79 Å; less sure, for a rearranged bare slab)", "another pair of endings ties with the first, in this ranking or in the potential's alone, so its values could have come first"], "bonding": "shortest distance across 2.34 Å (Se–Al, the film's atom first); contacts within 1.17 times their covalent radii and 0.7 Å of both atoms' shortest: Se–Al 3.1 per nm² at 2.34–2.44 Å, Ga–As 1.6 per nm² at 2.41 Å, Zn–As 1.6 per nm² at 2.54 Å", "structure": {"cell_A": [[4.007, 4.007, 0.0], [-8.015, 8.015, 0.0], [0.0, 0.0, 53.76]], "symbols": "As Al Al As As Al Al As As Al Al As As Al Al As As Al Al As As Al Al As As Al Al As As Al Al As As Al Al As As Al Al As As Al Al As As Al Al As As Al Al As As Al Al As Se Se Zn Ga Ga Se Se Se Se Zn Ga Ga Se Se Se Se Zn Ga Ga Se Se Se Se Zn Ga Ga Se Se Se Se Zn Ga Ga Se Se Se Se Zn Ga Ga Se Se Se Se Zn Ga Ga Se Se", "substrate_atoms": 56, "positions_from_the_learned_potential_A": [[-2.0, 3.98, 7.13], [-3.48, 4.01, 8.92], [-0.53, 4.01, 8.93], [-0.0, 6.01, 10.24], [0.0, 2.0, 10.24], [-2.0, 6.03, 11.67], [2.0, 5.99, 11.67], [-2.0, 4.01, 13.08], [2.0, 4.01, 13.08], [-0.0, 0.0, 14.49], [0.0, 4.01, 14.49], [-0.0, 6.01, 15.91], [0.0, 2.0, 15.91], [-2.0, 6.01, 17.33], [-2.0, 2.0, 17.33], [-2.0, 4.01, 18.75], [2.0, 4.01, 18.75], [-0.0, 0.0, 20.16], [0.0, 4.01, 20.16], [0.0, 5.99, 21.56], [0.06, 1.97, 21.67], [-5.88, 10.02, 23.09], [1.99, 5.97, 23.02], [-2.11, 4.05, 24.19], [2.18, 4.01, 24.61], [0.23, 0.81, 25.75], [-0.93, 5.08, 26.08], [0.64, 3.21, 26.44], [-6.01, 7.99, 7.13], [-7.49, 8.01, 8.92], [-4.53, 8.02, 8.93], [-4.01, 10.02, 10.24], [-4.0, 6.01, 10.24], [2.0, 2.03, 11.67], [-2.0, 9.99, 11.67], [-6.01, 8.01, 13.08], [-2.0, 8.01, 13.08], [-4.01, 4.01, 14.49], [-4.01, 8.01, 14.49], [-4.01, 10.02, 15.91], [-4.01, 6.01, 15.91], [-6.01, 10.02, 17.33], [-6.01, 6.01, 17.33], [-6.01, 8.01, 18.75], [-2.0, 8.01, 18.75], [-4.01, 4.01, 20.16], [-4.01, 8.01, 20.16], [-4.0, 10.04, 21.56], [-4.1, 6.03, 21.52], [-2.09, 6.05, 22.85], [-6.05, 6.06, 23.0], [-5.87, 8.0, 24.52], [-2.03, 8.02, 24.28], [-0.05, 7.48, 25.61], [-3.82, 7.5, 25.82], [-3.29, 5.34, 27.0], [-5.3, 10.63, 46.63], [-5.35, 6.54, 46.53], [1.27, 2.47, 44.83], [-3.92, 6.68, 44.74], [-3.4, 10.61, 45.3], [-3.27, 4.53, 43.9], [0.67, 4.65, 43.85], [-3.37, 8.68, 43.65], [-7.31, 8.48, 43.64], [-1.27, 8.53, 42.41], [2.65, 4.62, 42.42], [-1.31, 4.57, 42.41], [-5.32, 10.54, 41.16], [-5.33, 6.65, 41.14], [-1.43, 2.57, 41.01], [-1.26, 6.56, 40.99], [0.69, 2.55, 39.74], [-3.35, 6.59, 39.74], [-3.33, 10.58, 39.73], [-3.3, 4.51, 38.49], [0.67, 4.66, 38.46], [-3.43, 8.58, 38.34], [-7.27, 8.56, 38.31], [-1.32, 8.56, 37.07], [2.66, 4.59, 37.06], [-1.33, 4.57, 37.06], [-5.31, 10.52, 35.82], [-5.34, 6.66, 35.79], [-1.43, 2.57, 35.66], [-1.26, 6.56, 35.64], [0.69, 2.55, 34.4], [-3.35, 6.59, 34.39], [-3.33, 10.58, 34.39], [-3.27, 4.49, 33.16], [0.67, 4.69, 33.12], [-3.41, 8.57, 33.0], [-7.3, 8.56, 32.97], [-1.29, 8.45, 31.75], [2.64, 4.68, 31.69], [-1.31, 4.55, 31.71], [-5.4, 10.48, 30.64], [-5.35, 6.62, 30.59], [-1.32, 2.65, 30.22], [-1.28, 6.49, 30.24], [0.97, 2.6, 28.87], [-3.45, 6.49, 29.1], [-3.38, 10.5, 29.3], [-3.17, 8.61, 27.88], [0.16, 0.41, 28.06]], "relaxed_positions_A": [[-2.0, 3.98, 7.13], [-3.48, 4.01, 8.92], [-0.53, 4.01, 8.93], [0.0, 6.01, 10.24], [0.0, 2.0, 10.24], [-2.0, 6.03, 11.67], [2.0, 5.99, 11.67], [-2.0, 4.01, 13.08], [2.0, 4.01, 13.08], [0.0, 0.0, 14.49], [0.0, 4.01, 14.49], [0.0, 6.01, 15.91], [0.0, 2.0, 15.91], [-2.0, 6.01, 17.33], [-2.0, 2.0, 17.33], [-2.0, 4.01, 18.75], [2.0, 4.01, 18.75], [0.0, 0.0, 20.16], [0.0, 4.01, 20.16], [0.01, 6.0, 21.57], [0.06, 1.97, 21.67], [-5.88, 10.01, 23.09], [1.99, 5.98, 23.02], [-2.12, 4.05, 24.2], [2.2, 4.0, 24.62], [0.26, 0.79, 25.76], [-0.92, 5.08, 26.1], [0.68, 3.21, 26.43], [-6.01, 7.99, 7.13], [-7.49, 8.01, 8.92], [-4.53, 8.02, 8.93], [-4.01, 10.02, 10.24], [-4.0, 6.01, 10.24], [2.0, 2.03, 11.67], [-2.0, 9.99, 11.67], [-6.01, 8.01, 13.08], [-2.0, 8.01, 13.08], [-4.01, 4.01, 14.49], [-4.01, 8.01, 14.49], [-4.01, 10.02, 15.91], [-4.01, 6.01, 15.91], [-6.01, 10.02, 17.33], [-6.01, 6.01, 17.33], [-6.01, 8.01, 18.75], [-2.0, 8.01, 18.75], [-4.01, 4.01, 20.16], [-4.01, 8.01, 20.16], [-4.0, 10.04, 21.56], [-4.09, 6.03, 21.52], [-2.08, 6.04, 22.86], [-6.05, 6.05, 22.99], [-5.85, 7.99, 24.52], [-2.04, 8.02, 24.29], [-0.05, 7.46, 25.61], [-3.81, 7.49, 25.83], [-3.28, 5.33, 27.01], [-5.31, 10.64, 46.63], [-5.36, 6.54, 46.52], [1.26, 2.47, 44.82], [-3.92, 6.69, 44.74], [-3.41, 10.62, 45.29], [-3.28, 4.53, 43.89], [0.66, 4.65, 43.85], [-3.37, 8.68, 43.64], [-7.32, 8.48, 43.64], [-1.27, 8.53, 42.41], [2.65, 4.62, 42.42], [-1.31, 4.58, 42.41], [-5.33, 10.55, 41.16], [-5.34, 6.66, 41.13], [-1.44, 2.57, 41.01], [-1.27, 6.56, 40.98], [0.68, 2.56, 39.74], [-3.35, 6.6, 39.73], [-3.34, 10.59, 39.73], [-3.31, 4.52, 38.49], [0.66, 4.66, 38.45], [-3.44, 8.59, 38.33], [-7.28, 8.56, 38.31], [-1.32, 8.57, 37.07], [2.66, 4.59, 37.06], [-1.34, 4.58, 37.06], [-5.32, 10.53, 35.81], [-5.35, 6.67, 35.78], [-1.44, 2.57, 35.66], [-1.27, 6.56, 35.63], [0.68, 2.56, 34.39], [-3.35, 6.6, 34.39], [-3.34, 10.59, 34.38], [-3.27, 4.5, 33.17], [0.66, 4.7, 33.13], [-3.42, 8.58, 33.0], [-7.32, 8.56, 32.97], [-1.29, 8.46, 31.76], [2.63, 4.68, 31.69], [-1.31, 4.56, 31.72], [-5.4, 10.48, 30.65], [-5.35, 6.63, 30.6], [-1.33, 2.66, 30.24], [-1.28, 6.49, 30.26], [0.98, 2.55, 28.87], [-3.44, 6.49, 29.12], [-3.38, 10.5, 29.31], [-3.16, 8.61, 27.89], [0.07, 0.4, 28.06]], "largest_force_eV_per_A": 0.036}, "notes_on_the_results": {"warnings": ["Alone, the slab of AlAs has states deep in its gap, as a face that isn't fully reconstructed does. Its bare levels, the dipole and the work may therefore be far from a real surface's, and so may the line-up where the crystals hardly bond.", "ZnGa₂Se₄'s bare levels, and so the dipole, are those of its partly filled plane, and may be far from a real surface's. So may the line-up, where the crystals hardly bond.", "The joined cell has rearranged, moving an atom of As in AlAs by 1.6 Å, and another search could end elsewhere."]}, "run_times": ["structure search with the learned potential PET-MAD and D3 (105 atoms): 212 s on 16 vCPUs (AMD EPYC).", "r²SCAN+rVV10 potentials and edges of a bulk crystal in our DFT code, 2 runs (2 to 7 atoms): 4 to 11 s each on 16 vCPUs (AMD EPYC).", "HSE06 band edges of a bulk crystal in our DFT code, 2 runs (2 to 7 atoms): 6 to 11 s each on 16 vCPUs (AMD EPYC).", "r²SCAN+rVV10 relaxation of a slab in our DFT code, 5 runs (49 to 105 atoms): 51 to 330 s each on 16 vCPUs (AMD EPYC, Intel Xeon).", "r²SCAN+rVV10 single point of a slab in our DFT code, 5 runs (49 to 105 atoms): 37 to 346 s each on 16 vCPUs (AMD EPYC, Intel Xeon)."]}